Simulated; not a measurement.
{"material": "P6₃mc ZnO(0001)A on P6₃/mmc MoSe₂(0001)", "family": "junctions of semiconductors and insulators", "design": {"substrate": "MoSe2", "film": "ZnO", "fit": 1}, "method": "One abrupt interface between two stoichiometric slabs in vacuum, at 0 K, with the film strained to the substrate. Indices are on the axes of each space group's standard setting. Each crystal was relaxed beforehand in r²SCAN+rVV10 in VASP. The learned potential PET-MAD ranked its faces and endings, and with D3 chose the arrangement, and but for magnetic metals and some other magnets set the film's thinning and inner displacements and each slab's far face, which DFT holds as they are. r²SCAN+rVV10 in our DFT code (PAW, 480 eV, dipole correction) relaxed up to 6 Å on each side of the interface, and the same atoms of each slab alone, for up to three pairs of endings. The values are those of the pair with the highest work of separation less the cost of its two cuts, which is the potential's less what the bare slabs gain in DFT. Band edges are those of the unstrained bulk crystals in HSE06, plus any spin–orbit shift from r²SCAN in VASP, lined up by the atoms' potentials in each slab's middle, and followed to the interface along any field there.", "check_against_measurements": {"summary": "The valence offsets were compared with published measurements on 103 pairs, whatever face was measured, and the conduction offsets on 40, many of them derived from measured gaps. They were 0.91 and 0.93 eV off (root mean square). Half of the valence offsets were within 0.38 eV, but 19 missed by over 1 eV, and the worst by 3.9 eV. Sorted afterwards, those with a face that is said to be made neutral by a partly filled plane, or with a warning of a field, did no better than predicting no change, and those with a gap of over 6 eV were about 1.2 eV off. The work and the dipole are unchecked. About a fifth of the library was added after this comparison: most of its magnets, ordered alloys and semimetals, every crystal of over 24 atoms, and those with Pr, Nd or a noble gas.", "properties": {"valence offset": {"bar": "missed, with a mean error in a change of 0.92 eV, against a bar of 0.35 and 1.76 for predicting no change", "least_change_taken_as_resolved": "0.95 eV"}, "conduction offset": {"bar": "missed, with a mean error in a change of 0.70 eV, against a bar of 0.35 and 1.42 for predicting no change", "least_change_taken_as_resolved": "0.95 eV"}}}, "warnings": ["Nothing tests how far the two crystals would react in time, or whether this interface could be grown. Other faces, endings or oxygen contents can give very different values."], "caution": "Some of these results are doubtful; see the notes after them.", "substrate": {"formula": "MoSe2", "space_group": "P6_3/mmc", "lattice_lengths_A": [3.31, 3.31, 13.126], "face": "(0001)", "cells_in_the_ending": 1, "outer_planes_before_relaxing": "Se, Mo at 1.7 Å", "on_the_relaxed_bare_face": "each element's outermost atom lies at a depth of 0.0 Å for Se and 1.7 Å for Mo", "hse06_gap_eV": 1.4, "r2scan_rvv10_gap_without_spin_orbit_coupling_eV": 1.0, "spin_orbit_coupling_included": true, "bare_ionisation_energy_eV": 5.4, "bare_electron_affinity_eV": 3.99}, "film": {"formula": "ZnO", "space_group": "P6_3mc", "lattice_lengths_A": [3.232, 3.232, 5.202], "face": "(0001)A", "cells_in_the_ending": 4, "outer_planes_before_relaxing": "Zn₃, O₄ at 0.6 Å, Zn₄ at 2.6 Å", "on_the_relaxed_bare_face": "each element's outermost atom lies at a depth of 0.0 Å for Zn and 0.2 Å for O", "note": "The lattice lengths are the unstrained crystal's, and the bare levels the strained film's.", "hse06_gap_eV": 2.52, "r2scan_rvv10_gap_without_spin_orbit_coupling_eV": 1.19, "spin_orbit_coupling_included": true, "bare_ionisation_energy_eV": 6.27, "bare_electron_affinity_eV": 3.75}, "fit": "4 cells of ZnO(0001)A on 4 of MoSe₂(0001), with [1-210] along [11-20], in 38.0 Å² and 120 atoms; the film is strained by +2.4% and +2.4% in the plane and −2.5% along its normal", "values": {"valence_offset_eV": -0.37, "conduction_offset_eV": 0.75, "work_of_separation_J_per_m2": 0.57, "shortest_distance_across_A": 2.73, "interface_dipole_eV": 0.51, "alignment": "straddling (type I), with the lower conduction edge in MoSe₂ and the higher valence edge in MoSe₂"}, "standard_errors": {"valence_offset_eV": 0.16, "conduction_offset_eV": 0.16, "interface_dipole_eV": 0.16}, "definitions": {"valence_offset_eV": "The film's valence edge less the substrate's.", "conduction_offset_eV": "The film's conduction edge less the substrate's.", "work_of_separation_J_per_m2": "The energy to part the interface into two relaxed slabs, with the film still strained.", "shortest_distance_across_A": "The shortest distance between an atom of the substrate and one of the film.", "interface_dipole_eV": "How far joining raises the film's levels against the substrate's, from where a common vacuum level puts them.", "standard_errors": "Rough allowances for tied endings, a field in a slab, charge in r²SCAN's bands or a semimetal's gap on the k-mesh. They aren't statistical, and leave out the method's own error."}, "search": ["the learned potential PET-MAD, with D3's dispersion, relaxed 32 placings of 2 pairs of endings, and has a work of separation of 0.62 J/m² for this one", "MoSe₂ ends, before relaxing and in one cell of its face, in Se, Mo at 1.7 Å", "ZnO(0001)A is made neutral by a partly filled outer plane, and ends, before relaxing and in 4 cells of its face, in Zn₃, O₄ at 0.6 Å, Zn₄ at 2.6 Å"], "other_endings": ["in the same DFT with ZnO ending in O, Zn₄ at 2.0 Å, O₄ at 2.6 Å, which ranks 0.42 J/m² behind: valence offset −1.72 eV, conduction offset −0.60 eV, dipole +0.10 eV and work of separation 0.17 J/m², with a bare ionisation energy of 7.21 eV for ZnO and O–Se nearest across (its joined cell's furthest atom, of Mo, moved 2.14 Å; less sure, for charge in r²SCAN's own bands, states deep in a bare slab's gap, a rearranged joined cell and a rearranged bare slab)"], "bonding": "shortest distance across 2.73 Å (Zn–Se, the film's atom first); contacts within 1.17 times their covalent radii and 0.7 Å of both atoms' shortest: Zn–Se 7.9 per nm² at 2.73 Å", "structure": {"cell_A": [[6.62, 0.0, 0.0], [-3.31, 5.733, 0.0], [0.0, 0.0, 60.48]], "symbols": "Se Mo Se Se Mo Se Se Mo Se Se Mo Se Se Mo Se Se Mo Se Se Mo Se Se Mo Se Se Mo Se Se Mo Se Se Mo Se Se Mo Se Se Mo Se Se Mo Se Se Mo Se Se Mo Se Zn O O O O Zn Zn Zn Zn O O O O Zn Zn Zn Zn O O O O Zn Zn Zn Zn O O O O Zn Zn Zn Zn O O O O Zn Zn Zn Zn O O O O Zn Zn Zn Zn O O O O Zn Zn Zn Zn O O O O Zn Zn Zn Zn O O O O Zn Zn Zn", "substrate_atoms": 48, "positions_from_the_learned_potential_A": [[1.66, 0.96, 6.68], [0.0, 1.91, 8.33], [1.66, 0.95, 9.98], [0.0, 1.91, 13.27], [1.66, 0.96, 14.92], [0.0, 1.91, 16.58], [1.66, 0.96, 19.83], [0.0, 1.91, 21.49], [1.66, 0.96, 23.15], [-1.65, 2.88, 26.38], [0.01, 1.92, 28.03], [-1.65, 2.88, 29.66], [0.0, 3.82, 6.68], [-1.65, 4.78, 8.33], [0.0, 3.82, 9.98], [-1.66, 4.78, 13.27], [0.0, 3.82, 14.92], [-1.66, 4.78, 16.58], [0.0, 3.82, 19.83], [-1.66, 4.78, 21.49], [0.0, 3.82, 23.15], [0.01, 0.01, 26.38], [-1.63, 4.8, 28.03], [0.01, 0.01, 29.66], [4.97, 0.96, 6.68], [3.31, 1.91, 8.33], [4.97, 0.95, 9.98], [3.31, 1.91, 13.27], [4.96, 0.96, 14.92], [3.31, 1.91, 16.58], [4.96, 0.96, 19.83], [3.31, 1.91, 21.49], [4.96, 0.96, 23.15], [1.66, 2.88, 26.38], [3.32, 1.9, 28.03], [1.66, 2.88, 29.66], [3.31, 3.82, 6.68], [1.66, 4.78, 8.33], [3.31, 3.82, 9.98], [1.66, 4.78, 13.27], [3.31, 3.82, 14.92], [1.66, 4.78, 16.58], [3.31, 3.82, 19.83], [1.66, 4.78, 21.49], [3.31, 3.82, 23.15], [3.32, 0.01, 26.37], [1.64, 4.8, 28.03], [3.32, 0.01, 29.72], [-0.01, 1.93, 53.8], [5.05, 1.03, 53.01], [-0.02, 3.73, 53.02], [3.29, 3.84, 52.92], [1.54, 1.04, 53.01], [3.3, 0.02, 52.64], [4.83, 2.95, 52.3], [1.76, 2.96, 52.3], [3.3, 5.61, 52.3], [3.3, 0.02, 50.59], [4.95, 2.88, 50.35], [1.64, 2.88, 50.35], [6.61, 0.02, 50.35], [4.92, 0.96, 49.87], [-0.01, 3.87, 49.87], [3.3, 3.84, 49.83], [1.67, 0.96, 49.87], [4.95, 0.97, 47.88], [-0.01, 3.84, 47.88], [3.3, 3.84, 47.88], [1.64, 0.97, 47.88], [3.3, 0.02, 47.33], [4.95, 2.88, 47.33], [1.64, 2.88, 47.33], [6.61, 0.02, 47.33], [3.3, 0.02, 45.34], [4.95, 2.88, 45.34], [1.64, 2.88, 45.34], [6.61, 0.02, 45.34], [4.95, 0.97, 44.8], [-0.01, 3.84, 44.8], [3.3, 3.84, 44.8], [1.64, 0.97, 44.8], [4.95, 0.97, 42.81], [-0.01, 3.84, 42.81], [3.3, 3.84, 42.81], [1.64, 0.97, 42.81], [3.3, 0.02, 42.26], [4.95, 2.88, 42.26], [1.64, 2.88, 42.26], [6.61, 0.02, 42.26], [3.3, 0.02, 40.27], [4.95, 2.88, 40.27], [1.64, 2.88, 40.27], [6.61, 0.02, 40.27], [4.95, 0.97, 39.73], [-0.01, 3.84, 39.73], [3.3, 3.84, 39.73], [1.64, 0.97, 39.73], [4.95, 0.97, 37.74], [-0.01, 3.84, 37.74], [3.3, 3.84, 37.74], [1.64, 0.97, 37.74], [3.3, 0.02, 37.2], [4.95, 2.88, 37.2], [1.64, 2.88, 37.2], [6.61, 0.02, 37.2], [3.3, 0.02, 35.25], [-1.66, 2.89, 35.21], [1.64, 2.89, 35.21], [6.61, 0.02, 35.21], [4.9, 0.95, 34.6], [-0.01, 3.9, 34.6], [3.3, 3.84, 34.74], [1.69, 0.95, 34.6], [5.0, 1.02, 32.67], [-0.0, 3.79, 32.67], [3.3, 3.85, 32.68], [1.59, 1.01, 32.67], [-1.63, 2.89, 32.42], [1.62, 2.87, 32.41], [-0.02, 0.05, 32.41]], "relaxed_positions_A": [[1.66, 0.96, 6.68], [0.0, 1.91, 8.33], [1.66, 0.95, 9.98], [0.0, 1.91, 13.27], [1.66, 0.96, 14.92], [0.0, 1.91, 16.58], [1.66, 0.96, 19.83], [0.0, 1.91, 21.49], [1.66, 0.96, 23.15], [-1.65, 2.88, 26.4], [0.0, 1.92, 28.05], [-1.65, 2.88, 29.69], [0.0, 3.82, 6.68], [-1.65, 4.78, 8.33], [0.0, 3.82, 9.98], [-1.66, 4.78, 13.27], [0.0, 3.82, 14.92], [-1.66, 4.78, 16.58], [0.0, 3.82, 19.83], [-1.66, 4.78, 21.49], [0.0, 3.82, 23.15], [0.0, 0.01, 26.4], [-1.64, 4.79, 28.05], [0.0, 0.01, 29.69], [4.97, 0.96, 6.68], [3.31, 1.91, 8.33], [4.97, 0.95, 9.98], [3.31, 1.91, 13.27], [4.96, 0.96, 14.92], [3.31, 1.91, 16.58], [4.96, 0.96, 19.83], [3.31, 1.91, 21.49], [4.96, 0.96, 23.15], [1.66, 2.88, 26.4], [3.31, 1.91, 28.05], [1.66, 2.88, 29.69], [3.31, 3.82, 6.68], [1.66, 4.78, 8.33], [3.31, 3.82, 9.98], [1.66, 4.78, 13.27], [3.31, 3.82, 14.92], [1.66, 4.78, 16.58], [3.31, 3.82, 19.83], [1.66, 4.78, 21.49], [3.31, 3.82, 23.15], [3.31, 0.01, 26.39], [1.65, 4.79, 28.05], [3.31, 0.01, 29.75], [-0.01, 1.94, 53.8], [5.06, 1.04, 53.0], [-0.02, 3.73, 53.01], [3.3, 3.84, 52.91], [1.54, 1.04, 53.01], [3.3, 0.02, 52.63], [4.83, 2.96, 52.29], [1.76, 2.96, 52.3], [3.3, 5.62, 52.3], [3.3, 0.02, 50.58], [4.95, 2.89, 50.34], [1.64, 2.89, 50.34], [6.61, 0.02, 50.34], [4.93, 0.96, 49.86], [-0.01, 3.88, 49.86], [3.3, 3.84, 49.82], [1.67, 0.96, 49.86], [4.95, 0.98, 47.87], [-0.01, 3.84, 47.87], [3.3, 3.84, 47.87], [1.64, 0.98, 47.87], [3.3, 0.02, 47.33], [4.95, 2.89, 47.33], [1.64, 2.89, 47.33], [6.61, 0.02, 47.33], [3.3, 0.02, 45.33], [4.95, 2.89, 45.33], [1.64, 2.89, 45.33], [6.61, 0.02, 45.33], [4.95, 0.98, 44.79], [-0.01, 3.84, 44.79], [3.3, 3.84, 44.79], [1.64, 0.98, 44.79], [4.95, 0.98, 42.8], [-0.01, 3.84, 42.8], [3.3, 3.84, 42.8], [1.64, 0.98, 42.8], [3.3, 0.02, 42.26], [4.95, 2.89, 42.26], [1.64, 2.89, 42.26], [6.61, 0.02, 42.26], [3.3, 0.02, 40.26], [4.95, 2.89, 40.26], [1.64, 2.89, 40.26], [6.61, 0.02, 40.26], [4.95, 0.98, 39.72], [-0.01, 3.84, 39.72], [3.3, 3.84, 39.72], [1.64, 0.98, 39.72], [4.95, 0.98, 37.73], [-0.01, 3.84, 37.73], [3.3, 3.84, 37.73], [1.64, 0.98, 37.73], [3.3, 0.02, 37.19], [4.95, 2.89, 37.19], [1.64, 2.89, 37.19], [6.61, 0.02, 37.19], [3.3, 0.02, 35.24], [-1.66, 2.89, 35.2], [1.64, 2.89, 35.2], [6.61, 0.03, 35.2], [4.91, 0.95, 34.61], [-0.01, 3.9, 34.61], [3.3, 3.84, 34.75], [1.69, 0.95, 34.61], [5.0, 1.01, 32.66], [-0.01, 3.79, 32.66], [3.3, 3.84, 32.68], [1.6, 1.0, 32.66], [-1.64, 2.88, 32.42], [1.62, 2.87, 32.42], [-0.01, 0.05, 32.42]], "largest_force_eV_per_A": 0.034}, "notes_on_the_results": {"warnings": ["The slab of ZnO carries a field, by which its levels are put 1.05 eV higher at the interface than in its middle. The values are less sure for that.", "Alone, the slab of ZnO has states deep in its gap, as a face that isn't fully reconstructed does. Its bare levels, the dipole and the work may therefore be far from a real surface's, and so may the line-up where the crystals hardly bond.", "The joined cell has next to no gap in r²SCAN, so the offsets depend on how the states there are filled.", "The joined cell has rearranged, moving an atom of Mo in MoSe₂ by 1.9 Å, and another search could end elsewhere.", "Alone, the slab of MoSe₂ has rearranged, moving an atom of Mo by 1.9 Å, much as in the joined cell. Its bare levels are that slab's, and the work is measured against it."]}, "run_times": ["structure search with the learned potential PET-MAD and D3 (120 atoms): 262 s on 16 vCPUs (AMD EPYC).", "r²SCAN+rVV10 potentials and edges of a bulk crystal in our DFT code, 2 runs (4 to 6 atoms): 4 to 5 s each on 16 vCPUs (AMD EPYC).", "HSE06 band edges of a bulk crystal in our DFT code, 2 runs (4 to 6 atoms): 9 to 13 s each on 16 vCPUs (AMD EPYC, Intel Xeon).", "r²SCAN+rVV10 relaxation of a slab in our DFT code, 5 runs (48 to 120 atoms): 35 to 3,021 s each on 16 vCPUs (AMD EPYC).", "r²SCAN+rVV10 single point of a slab in our DFT code, 5 runs (48 to 120 atoms): 32 to 190 s each on 16 vCPUs (AMD EPYC)."]}